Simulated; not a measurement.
{"series": "The 180° wall on (110), with the tetragonal pattern reversed and the polar layers in register, moving so that the threefold oxygens pass through the cations' plane, into the next tetrahedron along c, with N in place of O, with a charge of −1, at (0.25, 0.75, 0.25) of the non-polar parent's cell, in a supercell of 216 sites", "what_changes": "the crystal", "about": "These values are gathered from the members' own records, and the series may have further members that aren't given here. A pair of members is compared in the methods that have both. The methods disagree on it if two put it in opposite orders, each by more than any stated margin, and it's otherwise too close to tell if one is within that margin. Signs are counted likewise. A percentage is null where the mean size is within the margin. Agreement between methods doesn't show that they're right.", "quantities": [{"quantity": "the defect's binding energy to the wall, in eV", "methods_and_checks": ["Plane-wave PAW DFT at 0 K in the DFT code. The structures are r²SCAN+rVV10's, and the other methods are single points on those, scaled to their own lattices. No measured binding energy was found. In cells of 1.5 to 2.25 times the area, those of 54 cases in wurtzites changed on average by 7% of their mean size (one more took another form), three in PbTiO₃ by 27% and nine in HfO₂ by 23%."], "members": [{"member": "HfO₂", "note": "The clean barrier in this cell is 20% above that of the same wall in its narrowest cell, for equal areas.", "r²SCAN+rVV10": -0.002, "r²SCAN": -0.003, "PBEsol": -0.002, "LDA": -0.002, "HSE06": -0.004}, {"member": "Hf₀.₅Zr₀.₅O₂ (ordered, in planes that alternate along c)", "note": "The clean barrier in this cell is 20% above that of the same wall in its narrowest cell, for equal areas.", "r²SCAN+rVV10": -0.006, "r²SCAN": -0.007, "PBEsol": -0.006, "LDA": -0.005, "HSE06": -0.008}], "agreement": {"margin": 0.02, "all methods": {"on_each_member's_sign": {"agree": 0, "disagree": 0, "too_close_to_tell": 2}, "on_each_pair's_order": {"agree": 0, "disagree": 0, "too_close_to_tell": 1}}, "r²SCAN against r²SCAN+rVV10": {"on_each_member's_sign": {"agree": 0, "disagree": 0, "too_close_to_tell": 2}, "on_each_pair's_order": {"agree": 0, "disagree": 0, "too_close_to_tell": 1}, "mean_difference": -0.001, "mean_absolute_difference_as_percent_of_the_mean_size": null, "mean_absolute_difference_in_changes_between_members_as_percent_of_their_mean_size": null}, "PBEsol against r²SCAN+rVV10": {"on_each_member's_sign": {"agree": 0, "disagree": 0, "too_close_to_tell": 2}, "on_each_pair's_order": {"agree": 0, "disagree": 0, "too_close_to_tell": 1}, "mean_difference": 0.0, "mean_absolute_difference_as_percent_of_the_mean_size": null, "mean_absolute_difference_in_changes_between_members_as_percent_of_their_mean_size": null}, "LDA against r²SCAN+rVV10": {"on_each_member's_sign": {"agree": 0, "disagree": 0, "too_close_to_tell": 2}, "on_each_pair's_order": {"agree": 0, "disagree": 0, "too_close_to_tell": 1}, "mean_difference": 0.0005, "mean_absolute_difference_as_percent_of_the_mean_size": null, "mean_absolute_difference_in_changes_between_members_as_percent_of_their_mean_size": null}, "HSE06 against r²SCAN+rVV10": {"on_each_member's_sign": {"agree": 0, "disagree": 0, "too_close_to_tell": 2}, "on_each_pair's_order": {"agree": 0, "disagree": 0, "too_close_to_tell": 1}, "mean_difference": -0.002, "mean_absolute_difference_as_percent_of_the_mean_size": null, "mean_absolute_difference_in_changes_between_members_as_percent_of_their_mean_size": null}}}, {"quantity": "the barrier of the step through the defect, as the mean of its two directions, less the clean wall's, in eV", "methods_and_checks": ["Plane-wave PAW DFT at 0 K in the DFT code. The structures are r²SCAN+rVV10's, and the other methods are single points on those, scaled to their own lattices. These barriers are for a periodic cell, and none has been checked against a measurement. In AlN eight defects' effects on one changed by 100% of their mean size, on average, in a cell of twice the area."], "members": [{"member": "HfO₂", "note": "The clean barrier in this cell is 20% above that of the same wall in its narrowest cell, for equal areas. Switching carries the defect along, and a wall that leaves it behind wasn't calculated.", "r²SCAN+rVV10": 0.013, "r²SCAN": 0.014, "PBEsol": 0.004, "LDA": 0.002, "HSE06": 0.009}, {"member": "Hf₀.₅Zr₀.₅O₂ (ordered, in planes that alternate along c)", "note": "The clean barrier in this cell is 20% above that of the same wall in its narrowest cell, for equal areas. Switching carries the defect along, and a wall that leaves it behind wasn't calculated.", "r²SCAN+rVV10": 0.034, "r²SCAN": 0.038, "PBEsol": 0.024, "LDA": 0.021, "HSE06": 0.035}], "agreement": {"margin": 0.02, "all methods": {"on_each_member's_sign": {"agree": 1, "disagree": 0, "too_close_to_tell": 1}, "on_each_pair's_order": {"agree": 0, "disagree": 0, "too_close_to_tell": 1}}, "r²SCAN against r²SCAN+rVV10": {"on_each_member's_sign": {"agree": 1, "disagree": 0, "too_close_to_tell": 1}, "on_each_pair's_order": {"agree": 1, "disagree": 0}, "mean_difference": 0.0025, "mean_absolute_difference_as_percent_of_the_mean_size": 10.6, "mean_absolute_difference_in_changes_between_members_as_percent_of_their_mean_size": 14.3}, "PBEsol against r²SCAN+rVV10": {"on_each_member's_sign": {"agree": 1, "disagree": 0, "too_close_to_tell": 1}, "on_each_pair's_order": {"agree": 0, "disagree": 0, "too_close_to_tell": 1}, "mean_difference": -0.0095, "mean_absolute_difference_as_percent_of_the_mean_size": 40.4, "mean_absolute_difference_in_changes_between_members_as_percent_of_their_mean_size": 4.8}, "LDA against r²SCAN+rVV10": {"on_each_member's_sign": {"agree": 1, "disagree": 0, "too_close_to_tell": 1}, "on_each_pair's_order": {"agree": 0, "disagree": 0, "too_close_to_tell": 1}, "mean_difference": -0.012, "mean_absolute_difference_as_percent_of_the_mean_size": 51.1, "mean_absolute_difference_in_changes_between_members_as_percent_of_their_mean_size": 9.5}, "HSE06 against r²SCAN+rVV10": {"on_each_member's_sign": {"agree": 1, "disagree": 0, "too_close_to_tell": 1}, "on_each_pair's_order": {"agree": 1, "disagree": 0}, "mean_difference": -0.0015, "mean_absolute_difference_as_percent_of_the_mean_size": 10.6, "mean_absolute_difference_in_changes_between_members_as_percent_of_their_mean_size": 23.8}}}, {"quantity": "the highest climb to pass the defect, in the harder direction, less the clean wall's barrier, in eV", "methods_and_checks": ["Plane-wave PAW DFT at 0 K in the DFT code. The structures are r²SCAN+rVV10's, and the other methods are single points on those, scaled to their own lattices. These barriers are for a periodic cell, and none has been checked against a measurement. In AlN eight defects' effects on one changed by 100% of their mean size, on average, in a cell of twice the area."], "members": [{"member": "HfO₂", "note": "The clean barrier in this cell is 20% above that of the same wall in its narrowest cell, for equal areas. Switching carries the defect along, and a wall that leaves it behind wasn't calculated.", "r²SCAN+rVV10": 0.077, "r²SCAN": 0.09, "PBEsol": 0.062, "LDA": 0.061, "HSE06": 0.083}, {"member": "Hf₀.₅Zr₀.₅O₂ (ordered, in planes that alternate along c)", "note": "The clean barrier in this cell is 20% above that of the same wall in its narrowest cell, for equal areas. Switching carries the defect along, and a wall that leaves it behind wasn't calculated.", "r²SCAN+rVV10": 0.111, "r²SCAN": 0.126, "PBEsol": 0.09, "LDA": 0.079, "HSE06": 0.12}], "agreement": {"margin": 0.02, "all methods": {"on_each_member's_sign": {"agree": 2, "disagree": 0}, "on_each_pair's_order": {"agree": 0, "disagree": 0, "too_close_to_tell": 1}}, "r²SCAN against r²SCAN+rVV10": {"on_each_member's_sign": {"agree": 2, "disagree": 0}, "on_each_pair's_order": {"agree": 1, "disagree": 0}, "mean_difference": 0.014, "mean_absolute_difference_as_percent_of_the_mean_size": 14.9, "mean_absolute_difference_in_changes_between_members_as_percent_of_their_mean_size": 5.9}, "PBEsol against r²SCAN+rVV10": {"on_each_member's_sign": {"agree": 2, "disagree": 0}, "on_each_pair's_order": {"agree": 1, "disagree": 0}, "mean_difference": -0.018, "mean_absolute_difference_as_percent_of_the_mean_size": 19.1, "mean_absolute_difference_in_changes_between_members_as_percent_of_their_mean_size": 17.6}, "LDA against r²SCAN+rVV10": {"on_each_member's_sign": {"agree": 2, "disagree": 0}, "on_each_pair's_order": {"agree": 0, "disagree": 0, "too_close_to_tell": 1}, "mean_difference": -0.024, "mean_absolute_difference_as_percent_of_the_mean_size": 25.5, "mean_absolute_difference_in_changes_between_members_as_percent_of_their_mean_size": 47.1}, "HSE06 against r²SCAN+rVV10": {"on_each_member's_sign": {"agree": 2, "disagree": 0}, "on_each_pair's_order": {"agree": 1, "disagree": 0}, "mean_difference": 0.0075, "mean_absolute_difference_as_percent_of_the_mean_size": 8.0, "mean_absolute_difference_in_changes_between_members_as_percent_of_their_mean_size": 8.8}}}]}